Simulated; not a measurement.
{"series": "Adsorption of compounds of Ru on Ir(111), with a quarter layer of O in fcc hollows (2×2)", "what_changes": "the ligands", "about": "These values are gathered from the members' own records, and the series may have further members that aren't given here. A pair of members is compared in the methods that have both. The methods disagree on it if two put it in opposite orders, each by more than any stated margin, and it's otherwise too close to tell if one is within that margin. Signs are counted likewise. A percentage is null where the mean size is within the margin. Agreement between methods doesn't show that they're right.", "quantities": [{"quantity": "adsorption energy, in eV", "methods_and_checks": ["Plane-wave PAW DFT, with one adsorbate in a periodic slab's cell. A learned potential proposed the poses, r²SCAN+rVV10 relaxed the best, and the other functionals took its lowest structure, which they relaxed again on metals and left as it was elsewhere, so another form may be lower in them. Each value is for the lowest structure found in which the adsorbate stays whole, counted from the clean slab and the free adsorbate, and is negative for binding. A member that reacted in every start, or in effect in its lowest structure, is missing. Reactions weren't searched for and no barrier was calculated, so a member with no remark on a lower product may be only metastable too. Members can also differ in their cell, as each one's coverage shows, and unlike surfaces in their slab's thickness and in how fully they're ended."], "members": [{"member": "RuO4", "note": "1.0 per nm²; O bonded to the surface's Ir at 1.96 Å, with 2 Ir–O bonds of the slab opened; its class is unchecked against measurements", "r²SCAN+rVV10": -2.5, "rev-vdW-DF2": -2.0, "vdW-DF2": -1.42}, {"member": "RuCp2", "note": "1.0 per nm²; C bonded to the surface's Ir at 2.10 Å, with 1 C–H bond much stretched; its class is unchecked against measurements; its own record has a doubt", "r²SCAN+rVV10": -1.25, "rev-vdW-DF2": -0.96, "vdW-DF2": -0.69}, {"member": "Ru(EtCp)2", "note": "1.0 per nm²; C bonded to the surface's Ir at 2.10 Å, with 1 C–H bond much stretched; its class is unchecked against measurements; its own record has a doubt", "r²SCAN+rVV10": -1.71, "rev-vdW-DF2": -1.37, "vdW-DF2": -1.09}], "agreement": {"margin": 0.05, "all methods": {"on_each_member's_sign": {"agree": 3, "disagree": 0}, "on_each_pair's_order": {"agree": 3, "disagree": 0}}, "rev-vdW-DF2 against r²SCAN+rVV10": {"on_each_member's_sign": {"agree": 3, "disagree": 0}, "on_each_pair's_order": {"agree": 3, "disagree": 0}, "mean_difference": 0.377, "mean_absolute_difference_as_percent_of_the_mean_size": 20.7, "mean_absolute_difference_in_changes_between_members_as_percent_of_their_mean_size": 16.8}, "vdW-DF2 against r²SCAN+rVV10": {"on_each_member's_sign": {"agree": 3, "disagree": 0}, "on_each_pair's_order": {"agree": 3, "disagree": 0}, "mean_difference": 0.753, "mean_absolute_difference_as_percent_of_the_mean_size": 41.4, "mean_absolute_difference_in_changes_between_members_as_percent_of_their_mean_size": 41.6}}}]}